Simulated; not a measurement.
{"formula": "Ni5SiTe2", "space_group": "I4/mmm", "property": "orbital make-up of the electronic states", "method": {"name": "r²SCAN+rVV10, with Löwdin's projections of the states", "program": "our DFT code", "known_error": "In our tests on 61 crystals, our DFT code and VASP agreed within 0.05 eV on a centre and 1 point on a share nine times in ten, but another choice of orbitals often changes a share by 10 to 60% of itself, and typically moves a centre by 0.1 eV, or by 0.3 for an early metal's d and 0.7 for a metal's p."}, "notes": ["Our DFT code projects the states on free atoms' orbitals, made orthogonal by Löwdin's method, and our own script averages over energy, so counts and shares are approximate.", "A shell's centre is the mean energy of the middle 80% of its filled states, over all its element's atoms, and its marks are the means around their 10% and 90% points. Its count includes its share of the bonds, so a formally empty shell has one too.", "Energies are from the Fermi level, and states are counted down to −12 eV, or −17 for Si 3p, Te 5s and Te 5p. A shell may have gaps between its marks, so its centre is a mean and needn't be a level. Weight in a distant band can pull a mark far out, and the centre too.", "Densities of states are of both spins, and are converged to about 5%, except beside narrow peaks and in dips. Those at the Fermi level are averaged over about 0.1 eV, so beside a steep edge they take in its tail.", "The rest of the states lies in shells that aren't named, such as most elements' outer s, or in no orbital, as between the atoms. Most metals' empty p shells aren't projected on, so their neighbours' counts and shares take in part of that weight.", "These states are calculated without spin–orbit coupling, which would split Te 5p."], "values": {"filled_shells": {"Ni 3d": {"electrons_per_atom": 8.9, "centre_eV": -2.35, "lower_mark_eV": -4.4, "upper_mark_eV": -1.0}, "Si 3p": {"electrons_per_atom": 3.1, "centre_eV": -5.21, "lower_mark_eV": -7.2, "upper_mark_eV": -2.5}, "Te 5s": {"electrons_per_atom": 1.9, "centre_eV": -12.06, "lower_mark_eV": -13.2, "upper_mark_eV": -6.8}, "Te 5p": {"electrons_per_atom": 4.3, "centre_eV": -3.91, "lower_mark_eV": -6.2, "upper_mark_eV": -1.1}}, "states_at_the_fermi_level_per_eV_per_atom": 0.5, "mean_states_per_eV_per_atom_in_ranges_from_the_fermi_level": {"−1.5 to 0 eV": 1.09, "−0.3 to 0 eV": 0.46, "0 to 0.3 eV": 0.59, "0 to 1.5 eV": 0.53}, "shares_at_the_fermi_level_percent": {"Ni 3d": 67, "Te 5p": 22, "Si 3p": 6, "the rest": 4}, "states_at_the_fermi_level_per_eV_per_atom_of_its_element": {"Ni 3d": 0.53, "Si 3p": 0.25, "Te 5s": 0.005, "Te 5p": 0.44}}, "structure": {"cell": {"a": 3.6, "c": 19.204}, "sites": [["Ni", "2a", 0, 0, 0], ["Ni", "8g", 0, 0.5, 0.084], ["Si", "2b", 0, 0, 0.5], ["Te", "4e", 0, 0, 0.1739]], "relaxed_in": "r²SCAN+rVV10", "starting_structure": "a guess, made by putting other elements into another crystal's structure, and relaxing or resizing it with learned potentials"}, "ground_state": {"method": "r²SCAN+rVV10", "program": "our DFT code", "energy_above_hull_meV_per_atom": 0, "magnetic_order": "none"}, "notes_on_the_results": {"notes": ["Within 1.5 eV of the Fermi level the density of states, per eV and atom and averaged over about 0.1 eV, is highest (2.35) at −1.20 eV. It stays above half of that from −2.23 to −1.02 eV, which reaches beyond those 1.5 eV. Within 1.5 eV of the Fermi level it is lowest (0.21) at the upper end of that range."]}, "run_times": {"this_property": ["Our DFT code, r²SCAN+rVV10 single point with density of states (8 atoms, 10×10×10 k-mesh, 19×19×19 k-mesh for the density of states): 28 s on 16 vCPUs (AMD EPYC)."]}}